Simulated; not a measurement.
{"formula": "CaCu4Ga", "space_group": "Cmmm", "property": "orbital make-up of the electronic states", "method": {"name": "r²SCAN, with Löwdin's projections of the states", "program": "our DFT code", "known_error": "In our tests on 61 crystals, our DFT code and VASP agreed within 0.05 eV on a centre and 1 point on a share nine times in ten, but another choice of orbitals often changes a share by 10 to 60% of itself, and typically moves a centre by 0.1 eV, or by 0.3 for an early metal's d and 0.7 for a metal's p."}, "notes": ["Our DFT code projects the states on free atoms' orbitals, made orthogonal by Löwdin's method, and our own script averages over energy, so counts and shares are approximate.", "A shell's centre is the mean energy of the middle 80% of its filled states, over all its element's atoms, and its marks are the means around their 10% and 90% points. Its count includes its share of the bonds, so a formally empty shell has one too.", "Energies are from the Fermi level, and states are counted down to −12 eV, or −17 for Ga 4s and Ga 4p. A shell may have gaps between its marks, so its centre is a mean and needn't be a level. Weight in a distant band can pull a mark far out, and the centre too.", "Densities of states are of both spins, and are converged to about 5%, except beside narrow peaks and in dips. Those at the Fermi level are averaged over about 0.1 eV, so beside a steep edge they take in its tail.", "The rest of the states lies in shells that aren't named, such as most elements' outer s, or in no orbital, as between the atoms. Most metals' empty p shells aren't projected on, so their neighbours' counts and shares take in part of that weight.", "The empty d shell of Ca is projected on for the shares, and not for the counts.", "The d shell of Ca is wide enough to take in part of the neighbours' states, so its weight at the Fermi level can be too high."], "values": {"filled_shells": {"Cu 3d": {"electrons_per_atom": 9.8, "centre_eV": -3.18, "lower_mark_eV": -4.3, "upper_mark_eV": -2.2}, "Ga 4s": {"electrons_per_atom": 1.4, "centre_eV": -6.84, "lower_mark_eV": -9.0, "upper_mark_eV": -1.5}, "Ga 4p": {"electrons_per_atom": 3.1, "centre_eV": -3.11, "lower_mark_eV": -6.0, "upper_mark_eV": -0.3}}, "states_at_the_fermi_level_per_eV_per_atom": 0.41, "mean_states_per_eV_per_atom_in_ranges_from_the_fermi_level": {"−1.5 to 0 eV": 0.37, "−0.3 to 0 eV": 0.44, "0 to 0.3 eV": 0.45, "0 to 1.5 eV": 0.37}, "shares_at_the_fermi_level_percent": {"Ga 4p": 29, "Cu 3d": 18, "Ca 3d": 18, "Ga 4s": 2, "the rest": 33}, "states_at_the_fermi_level_per_eV_per_atom_of_its_element": {"Ca 3d": 0.43, "Cu 3d": 0.11, "Ga 4s": 0.059, "Ga 4p": 0.71}}, "structure": {"cell": {"a": 5.139, "b": 8.793, "c": 4.052}, "sites": [["Ca", "2a", 0, 0, 0], ["Cu", "4f", 0.25, 0.25, 0.5], ["Cu", "4i", 0, 0.3333, 0], ["Ga", "2c", 0.5, 0, 0.5]], "relaxed_in": "r²SCAN", "starting_structure": "a guess, made by putting other elements into another crystal's structure, and relaxing or resizing it with learned potentials"}, "ground_state": {"method": "r²SCAN", "program": "our DFT code", "energy_above_hull_meV_per_atom": 0, "magnetic_order": "none"}, "notes_on_the_results": {"notes": ["Within 1.5 eV of the Fermi level the density of states, per eV and atom and averaged over about 0.1 eV, is highest (0.48) at +0.20 eV. Within 1.5 eV of the Fermi level it is lowest (0.29) at the upper end of that range."]}, "run_times": {"this_property": ["Our DFT code, r²SCAN single point with density of states, 2 runs (6 atoms, 576 k-points, 3,600-point k-mesh for the density of states): 17 to 22 s each on 16 vCPUs (AMD EPYC).", "Of these, the runs added for the analysis of the shells (methods run: r²SCAN) used 5.9 vCPU-minutes.", "Of these, the runs added for the analysis of the Fermi level (methods run: r²SCAN) used 4.5 vCPU-minutes.", "A calculation may also rest on runs that weren't added for it."]}}